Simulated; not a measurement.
{"series": "Selective deposition: each precursor on a layer of SiMe₂(nOct)(NMe₂) [(dimethylamino)dimethyl(octyl)silane] on amorphous Al₂O₃ with 7.2 OH per nm²", "what_changes": "the precursor", "about": "These values are gathered from the members' own records, and the series may have further members that aren't given here. A pair of members is compared in the methods that have both. The methods disagree on it if two put it in opposite orders, each by more than any stated margin, and it's otherwise too close to tell if one is within that margin. Signs are counted likewise. A percentage is null where the mean size is within the margin. Agreement between methods doesn't show that they're right.", "quantities": [{"quantity": "the whole precursor's adsorption energy on the full layer, in eV", "methods_and_checks": ["Plane-wave PAW DFT on slabs in the DFT code. Learned potentials proposed the structures, r²SCAN+rVV10 converged them, and any other method is a single point on those. Energies have no zero-point terms. Each member has the fastest of its searched reactions, by transition-state theory at 250 °C and 10 Pa, so the sort can change along the series. A product can fall back until its by-product leaves, or until a further step uses it up, which is assumed to take a second. An H atom that splits off an arriving molecule on a metal is assumed not to return. The layer is one packing in a small periodic cell, on an ideal slab, and a missing molecule repeats in every cell. A real layer has a range of gaps, and boundaries and dirt, and can spread aside to make room. A co-reactant can also change it, as by hydrolysing a silane's remaining ligands. So these numbers don't say whether a real film grows. No barrier in a layer has been checked against a measurement. Forty cases on layers were searched again, from another seed and with twice the effort. In r²SCAN+rVV10, 76 bound states moved by 0.06 eV on average (5% of the binding), and three were lower by 0.2 to 0.9 eV. 126 reactions' tops moved by 0.15 eV (13% of their mean distance from the gas's level): 12 were lower by 0.2 to 1.3 eV, and 14 higher by 0.2 to 1.0. So the fastest rate at 250 °C moved over a hundredfold on 17 of 75 faces. Both searches share their potentials and their rules for sites, and can miss the same path. These are calculated steps on ideal slabs, and no forecast of whether or where a film grows, even where the methods agree. A rule that we built on such steps called 22 of 50 published cases of selective deposition rightly (44%), where always saying “no selectivity” gets 25."], "members": [{"member": "MoO₂Cl₂ [dichlorodioxomolybdenum]", "r²SCAN+rVV10": -0.63, "rev-vdW-DF2": -0.58, "optB88-vdW": -0.82, "HSE06-D3(BJ)": -0.76, "ωB97M-V": -0.66}]}, {"quantity": "the energy of the fastest reaction's top on the full layer, from the reactants, in eV", "methods_and_checks": ["Plane-wave PAW DFT on slabs in the DFT code. Learned potentials proposed the structures, r²SCAN+rVV10 converged them, and any other method is a single point on those. Energies have no zero-point terms. Each member has the fastest of its searched reactions, by transition-state theory at 250 °C and 10 Pa, so the sort can change along the series. A product can fall back until its by-product leaves, or until a further step uses it up, which is assumed to take a second. An H atom that splits off an arriving molecule on a metal is assumed not to return. The layer is one packing in a small periodic cell, on an ideal slab, and a missing molecule repeats in every cell. A real layer has a range of gaps, and boundaries and dirt, and can spread aside to make room. A co-reactant can also change it, as by hydrolysing a silane's remaining ligands. So these numbers don't say whether a real film grows. No barrier in a layer has been checked against a measurement. Forty cases on layers were searched again, from another seed and with twice the effort. In r²SCAN+rVV10, 76 bound states moved by 0.06 eV on average (5% of the binding), and three were lower by 0.2 to 0.9 eV. 126 reactions' tops moved by 0.15 eV (13% of their mean distance from the gas's level): 12 were lower by 0.2 to 1.3 eV, and 14 higher by 0.2 to 1.0. So the fastest rate at 250 °C moved over a hundredfold on 17 of 75 faces. Both searches share their potentials and their rules for sites, and can miss the same path. These are calculated steps on ideal slabs, and no forecast of whether or where a film grows, even where the methods agree. A rule that we built on such steps called 22 of 50 published cases of selective deposition rightly (44%), where always saying “no selectivity” gets 25."], "members": [{"member": "MoO₂Cl₂ [dichlorodioxomolybdenum]", "note": "O–H* + MoO₂Cl₂ → O–MoO₂Cl* + HCl. Somewhere on its path other bonds changed too, or an inhibitor was pushed up.", "r²SCAN+rVV10": 0.71, "rev-vdW-DF2": 0.95, "optB88-vdW": 0.75, "HSE06-D3(BJ)": 0.64, "ωB97M-V": 0.63}]}, {"quantity": "the whole precursor's adsorption energy on the layer with one molecule missing, in eV", "methods_and_checks": ["Plane-wave PAW DFT on slabs in the DFT code. Learned potentials proposed the structures, r²SCAN+rVV10 converged them, and any other method is a single point on those. Energies have no zero-point terms. Each member has the fastest of its searched reactions, by transition-state theory at 250 °C and 10 Pa, so the sort can change along the series. A product can fall back until its by-product leaves, or until a further step uses it up, which is assumed to take a second. An H atom that splits off an arriving molecule on a metal is assumed not to return. The layer is one packing in a small periodic cell, on an ideal slab, and a missing molecule repeats in every cell. A real layer has a range of gaps, and boundaries and dirt, and can spread aside to make room. A co-reactant can also change it, as by hydrolysing a silane's remaining ligands. So these numbers don't say whether a real film grows. No barrier in a layer has been checked against a measurement. Forty cases on layers were searched again, from another seed and with twice the effort. In r²SCAN+rVV10, 76 bound states moved by 0.06 eV on average (5% of the binding), and three were lower by 0.2 to 0.9 eV. 126 reactions' tops moved by 0.15 eV (13% of their mean distance from the gas's level): 12 were lower by 0.2 to 1.3 eV, and 14 higher by 0.2 to 1.0. So the fastest rate at 250 °C moved over a hundredfold on 17 of 75 faces. Both searches share their potentials and their rules for sites, and can miss the same path. These are calculated steps on ideal slabs, and no forecast of whether or where a film grows, even where the methods agree. A rule that we built on such steps called 22 of 50 published cases of selective deposition rightly (44%), where always saying “no selectivity” gets 25."], "members": [{"member": "MoO₂Cl₂ [dichlorodioxomolybdenum]", "note": "It binds more strongly beyond a barrier to its entry.", "r²SCAN+rVV10": -0.52, "rev-vdW-DF2": -0.45, "optB88-vdW": -0.67, "HSE06-D3(BJ)": -0.64, "ωB97M-V": -0.54}]}, {"quantity": "the energy of the fastest reaction's top on the layer with one molecule missing, from the reactants, in eV", "methods_and_checks": ["Plane-wave PAW DFT on slabs in the DFT code. Learned potentials proposed the structures, r²SCAN+rVV10 converged them, and any other method is a single point on those. Energies have no zero-point terms. Each member has the fastest of its searched reactions, by transition-state theory at 250 °C and 10 Pa, so the sort can change along the series. A product can fall back until its by-product leaves, or until a further step uses it up, which is assumed to take a second. An H atom that splits off an arriving molecule on a metal is assumed not to return. The layer is one packing in a small periodic cell, on an ideal slab, and a missing molecule repeats in every cell. A real layer has a range of gaps, and boundaries and dirt, and can spread aside to make room. A co-reactant can also change it, as by hydrolysing a silane's remaining ligands. So these numbers don't say whether a real film grows. No barrier in a layer has been checked against a measurement. Forty cases on layers were searched again, from another seed and with twice the effort. In r²SCAN+rVV10, 76 bound states moved by 0.06 eV on average (5% of the binding), and three were lower by 0.2 to 0.9 eV. 126 reactions' tops moved by 0.15 eV (13% of their mean distance from the gas's level): 12 were lower by 0.2 to 1.3 eV, and 14 higher by 0.2 to 1.0. So the fastest rate at 250 °C moved over a hundredfold on 17 of 75 faces. Both searches share their potentials and their rules for sites, and can miss the same path. These are calculated steps on ideal slabs, and no forecast of whether or where a film grows, even where the methods agree. A rule that we built on such steps called 22 of 50 published cases of selective deposition rightly (44%), where always saying “no selectivity” gets 25."], "members": [{"member": "MoO₂Cl₂ [dichlorodioxomolybdenum]", "note": "O–H* + MoO₂Cl₂ → O–MoO₂Cl* + HCl. Its top is a constrained structure, and no saddle. Somewhere on its path other bonds changed too, or an inhibitor was pushed up.", "r²SCAN+rVV10": -0.39, "rev-vdW-DF2": -0.31, "optB88-vdW": -0.42, "HSE06-D3(BJ)": -0.51, "ωB97M-V": -0.39}]}]}